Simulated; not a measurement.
{"series": "Single impacts of H on a rearranged form of amorphous SiO₂ with F, along the normal, aimed at point 1 of an evenly scattered sequence", "what_changes": "the impact's energy", "about": "These values are gathered from the members' own records, and the series may have further members that aren't given here. A pair of members is compared in the methods that have both. The methods disagree on it if two put it in opposite orders, each by more than any stated margin, and it's otherwise too close to tell if one is within that margin. Signs are counted likewise. A percentage is null where the mean size is within the margin. Agreement between methods doesn't show that they're right.", "quantities": [{"quantity": "the share of its energy that the projectile takes away, in %", "methods_and_checks": ["Each value is from one trajectory of a neutral atom into a slab at rest, by Born–Oppenheimer dynamics in VASP in the functional that is named. It hasn't been checked against measurements. The periodic cells are small, which can change what leaves and the damage. Such cells were tested against much larger ones with Ar, on a learned potential. Where either cell lost an atom off its top, both lost as many in about 70%. The counts of broken bonds differed by 28% of their mean. Bonds are judged by distance."], "members": [{"member": "5 eV", "note": "In r²SCAN: The H is reflected, and keeps 3.57 eV (71.4% of its energy). Nothing else leaves within 108 fs. No bond is left broken or new.", "r²SCAN": 71.4}, {"member": "25 eV", "note": "In r²SCAN: The H is reflected, and keeps 10.77 eV (43.1% of its energy). Nothing else leaves within 69 fs. No bond is left broken or new. Its own record lists a doubt.", "r²SCAN": 43.1}]}, {"quantity": "the projectile's greatest depth beneath the host's highest atom, in Å", "methods_and_checks": ["Each value is from one trajectory of a neutral atom into a slab at rest, by Born–Oppenheimer dynamics in VASP in the functional that is named. It hasn't been checked against measurements."], "members": [{"member": "5 eV", "r²SCAN": 0.88}, {"member": "25 eV", "note": "Its own record lists a doubt.", "r²SCAN": 3.42}]}, {"quantity": "the greatest kinetic energy of any of the slab's atoms, in eV", "methods_and_checks": ["Each value is from one trajectory of a neutral atom into a slab at rest, by Born–Oppenheimer dynamics in VASP in the functional that is named. It hasn't been checked against measurements."], "members": [{"member": "5 eV", "r²SCAN": 0.51}, {"member": "25 eV", "note": "Its own record lists a doubt.", "r²SCAN": 3.53}]}, {"quantity": "the potential energy at the step with the greatest force on the projectile, in eV", "methods_and_checks": ["Single points in VASP on structures from one r²SCAN trajectory for each member, counted from the slab at rest and the projectile far away. All the methods share those structures, and what an impact leaves is partly chance, so their agreement doesn't make a jump between members a trend. No such energy has been checked against a measurement."], "members": [{"member": "5 eV", "r²SCAN": 3.7, "r²SCAN+rVV10": 3.64, "PBEsol": 3.32, "RPBE": 3.78}, {"member": "25 eV", "note": "Its own record lists a doubt.", "r²SCAN": 20.24, "r²SCAN+rVV10": 20.16, "PBEsol": 19.75, "RPBE": 20.12}], "agreement": {"margin": 0.2, "all methods": {"on_each_member's_sign": {"agree": 2, "disagree": 0}, "on_each_pair's_order": {"agree": 1, "disagree": 0}}, "r²SCAN+rVV10 against r²SCAN": {"on_each_member's_sign": {"agree": 2, "disagree": 0}, "on_each_pair's_order": {"agree": 1, "disagree": 0}, "mean_difference": -0.07, "mean_absolute_difference_as_percent_of_the_mean_size": 0.6, "mean_absolute_difference_in_changes_between_members_as_percent_of_their_mean_size": 0.1}, "PBEsol against r²SCAN": {"on_each_member's_sign": {"agree": 2, "disagree": 0}, "on_each_pair's_order": {"agree": 1, "disagree": 0}, "mean_difference": -0.435, "mean_absolute_difference_as_percent_of_the_mean_size": 3.6, "mean_absolute_difference_in_changes_between_members_as_percent_of_their_mean_size": 0.7}, "RPBE against r²SCAN": {"on_each_member's_sign": {"agree": 2, "disagree": 0}, "on_each_pair's_order": {"agree": 1, "disagree": 0}, "mean_difference": -0.02, "mean_absolute_difference_as_percent_of_the_mean_size": 0.8, "mean_absolute_difference_in_changes_between_members_as_percent_of_their_mean_size": 1.2}}}]}